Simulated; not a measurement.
{"formula": "MnInCr4S8", "space_group": "F-43m", "property": "orbital make-up of the electronic states", "method": {"name": "r²SCAN, with Löwdin's projections of the states", "program": "our DFT code", "known_error": "In our tests on 61 crystals, our DFT code and VASP agreed within 0.05 eV on a centre and 1 point on a share nine times in ten, but another choice of orbitals often changes a share by 10 to 60% of itself, and typically moves a centre by 0.1 eV, or by 0.3 for an early metal's d and 0.7 for a metal's p."}, "notes": ["Our DFT code projects the states on free atoms' orbitals, made orthogonal by Löwdin's method, and our own script averages over energy, so counts and shares are approximate.", "A shell's centre is the mean energy of the middle 80% of its filled states, over all its element's atoms, and its marks are the means around their 10% and 90% points. Its count includes its share of the bonds, so a formally empty shell has one too.", "Energies are from the Fermi level, and states are counted down to −12 eV, or −17 for In 5s, In 5p, Cr 3d and S 3p. A shell may have gaps between its marks, so its centre is a mean and needn't be a level. Weight in a distant band can pull a mark far out, and the centre too.", "Densities of states are of both spins, and are converged to about 5%, except beside narrow peaks and in dips. Those at the Fermi level are averaged over about 0.1 eV, so beside a steep edge they take in its tail.", "The rest of the states lies in shells that aren't named, such as most elements' outer s, or in no orbital, as between the atoms. Most metals' empty p shells aren't projected on, so their neighbours' counts and shares take in part of that weight.", "These states are calculated without spin–orbit coupling, which would split In 5p.", "The remaining notes are on the crystal's structure and ground state.", "Without a U, r²SCAN can turn an insulating sulfide or selenide with moments into a metal, as r²SCAN did GaV₄S₈ in our tests, though most such metals had no gap in HSE06 either.", "r²SCAN can give a metal moments that are too large, or that the real one lacks, and can choose the wrong order."], "values": {"filled_shells": {"Mn 3d": {"electrons_per_atom": 5.3, "centre_eV": -3.74, "lower_mark_eV": -5.4, "upper_mark_eV": -2.1}, "In 5s": {"electrons_per_atom": 1.0, "centre_eV": -8.05, "lower_mark_eV": -14.7, "upper_mark_eV": -3.3}, "In 5p": {"electrons_per_atom": 1.5, "centre_eV": null, "lower_mark_eV": null, "upper_mark_eV": -2.8}, "Cr 3d": {"electrons_per_atom": 4.7, "centre_eV": -3.39, "lower_mark_eV": -6.5, "upper_mark_eV": -2.0}, "S 3p": {"electrons_per_atom": 4.8, "centre_eV": -4.51, "lower_mark_eV": -6.5, "upper_mark_eV": -2.5}}, "states_at_the_fermi_level_per_eV_per_atom": 0.34, "mean_states_per_eV_per_atom_in_ranges_from_the_fermi_level": {"−1.5 to 0 eV": 0.048, "−0.3 to 0 eV": 0.22, "0 to 0.3 eV": 0.45, "0 to 1.5 eV": 0.6}, "shares_at_the_fermi_level_percent": {"Cr 3d": 52, "S 3p": 20, "Mn 3d": 9, "In 5p": 4, "In 5s": 3, "the rest": 12}, "states_at_the_fermi_level_per_eV_per_atom_of_its_element": {"Mn 3d": 0.44, "In 5s": 0.15, "In 5p": 0.18, "Cr 3d": 0.62, "S 3p": 0.12}}, "structure": {"cell": {"a": 10.21}, "sites": [["Mn", "4a", 0, 0, 0], ["In", "4c", 0.25, 0.25, 0.25], ["Cr", "16e", 0.6283, 0.6283, 0.6283], ["S", "16e", 0.3897, 0.3897, 0.3897], ["S", "16e", 0.8645, 0.8645, 0.8645]], "relaxed_in": "r²SCAN", "starting_structure": "a guess, made by putting other elements into another crystal's structure, and relaxing or resizing it with learned potentials"}, "ground_state": {"method": "r²SCAN", "program": "our DFT code", "energy_above_hull_meV_per_atom": 11, "magnetic_order": "ferrimagnetic"}, "notes_on_the_results": {"notes": ["Part of In 5p lies far down, among the s bands, which pull its lower mark down to −14.6 eV, and can pull its centre too, which comes out at −7.69 eV, so neither is given as a value.", "Within 1.5 eV of the Fermi level the density of states, per eV and atom and averaged over about 0.1 eV, is highest (0.94) at +0.90 eV. Unaveraged, it is under 0.002, as in a gap or a very light band, from about −1.48 to −0.68 eV.", "The remaining notes are on the crystal's structure and ground state.", "The ground state's Fermi level lies about 0.8 eV above a gap of about 0.7 eV, with 1 electron between them for every 14 atoms."]}, "run_times": {"this_property": ["Our DFT code, r²SCAN single point with density of states (14 atoms, 6×6×6 k-mesh, 11×11×11 k-mesh for the density of states, spin-polarised): 47 s on 16 vCPUs (AMD EPYC)."]}}